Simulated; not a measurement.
{"material": "P6₃/mmc Ta₂GaC(0001) on P4₂/mnm CoF₂(101)", "family": "metals on semiconductors and insulators", "design": {"substrate": "CoF2", "film": "Ta2GaC", "fit": 1}, "method": "One abrupt interface between two stoichiometric slabs in vacuum, at 0 K, with the film strained to the substrate. Indices are on the axes of each space group's standard setting. Each crystal was relaxed beforehand in r²SCAN+rVV10 in VASP. The learned potential PET-MAD ranked its faces and endings, and with D3 chose the arrangement, and but for magnetic metals and some other magnets set the film's thinning and inner displacements and each slab's far face, which DFT holds as they are. r²SCAN+rVV10 in our DFT code (PAW, 480 eV, dipole correction) relaxed up to 6 Å on each side of the interface, and the same atoms of each slab alone, for up to three pairs of endings. The values are those of the pair with the highest work of separation less the cost of its two cuts, which is the potential's less what the bare slabs gain in DFT. Band edges are those of the unstrained bulk crystals in HSE06, plus any spin–orbit shift from r²SCAN in VASP, lined up by the atoms' potentials in each slab's middle, and followed to the interface along any field there.", "check_against_measurements": {"summary": "The barriers were compared with published measurements on 249 pairs, whatever face was measured and with a pair's two barriers related by its measured gap, and were 0.45 eV off for electrons and 0.53 for holes (root mean square), with the largest misses on wide gaps. Their differences between two substrates under one metal beat predicting none, though for electrons only narrowly without the gaps of over 5 eV, but those between two metals on one substrate didn't: they were 0.44 eV off against 0.38, though 70% of those measured at 0.2 eV or more had the right sign. The works were compared with those of 62 pairs, mostly from liquid drops on ceramics or glass and then raised by 28% (the median by which the solid metals' calculated surface energies exceed their liquids' measured surface tensions), and were 0.76 J/m² too high on average, most of all on nitrides, SiC and diamond, and their differences were worse than predicting none (1.04 against 0.54 J/m²). The dipole is unchecked. Where two metals' barriers were calculated to differ by 0.65 eV or more, the measured difference was typically a third of that, so a ranking of metals is the calculation's, and may not hold in real contacts. The 25 electron barriers that were calculated at 0.6 eV or less, with 1.5 eV or more for holes, were 0.5 eV too low on average. About a fifth of the library was added after this comparison: most of its magnets, ordered alloys and semimetals, every crystal of over 24 atoms, and those with Pr, Nd or a noble gas. Eleven electron barriers with those metals, seven of them Cr's, were then 0.77 eV off, or 0.43 without Cr on BN, which was 2.2 eV too low. Three more were stopped unfinished.", "properties": {"electron barrier": {"bar": "missed, with an error in a change of substrate of 0.63 eV, against a bar of 0.40 and 1.31 for predicting no change", "least_change_taken_as_resolved": "0.65 eV"}, "hole barrier": {"bar": "missed, with an error in a change of substrate of 0.80 eV, against a bar of 0.40 and 1.71 for predicting no change", "least_change_taken_as_resolved": "0.8 eV"}}, "failed": {"a barrier's change between two metals on one substrate": "an error of 0.44 eV, against a bar of 0.40 and 0.38 for predicting no change", "work of separation": "an error in a change of 1.04 J/m², against a bar of 0.45 and 0.54 for predicting no change"}}, "known_limit": "Against measurements of liquid metals on crystals with a gap, this method's works of separation did worse than predicting no change. They are those of ideal, clean faces, and can be many times the measured ones, above all on diamond, SiC and nitrides.", "warnings": ["HSE06 can miss a magnet's gap by over 1 eV. It makes those of iron(III)'s and chromium(III)'s oxides too wide, and those of manganese(II)'s compounds too narrow.", "Nothing tests how far the two crystals would react in time, or whether this interface could be grown. Other faces, endings or oxygen contents can give very different values."], "caution": "Some of these results are doubtful; see the notes after them.", "substrate": {"formula": "CoF2", "space_group": "P4_2/mnm", "lattice_lengths_A": [4.632, 4.632, 3.179], "face": "(101)", "cells_in_the_ending": 1, "outer_planes_before_relaxing": "F₂, Co₂ at 0.8 Å, F₂ at 1.6 Å, F₂ at 2.6 Å", "on_the_relaxed_bare_face": "each element's outermost atom lies at a depth of 0.0 Å for F and 0.8 Å for Co", "space_group_note": "The group is that without the spins. The cell was relaxed in a magnetic order of lower symmetry.", "hse06_gap_eV": 4.97, "r2scan_rvv10_gap_without_spin_orbit_coupling_eV": 1.71, "spin_orbit_coupling_included": false, "bare_ionisation_energy_eV": 7.57, "bare_electron_affinity_eV": 2.6}, "film": {"formula": "Ta2GaC", "space_group": "P6_3/mmc", "lattice_lengths_A": [3.097, 3.097, 13.534], "face": "(0001)", "cells_in_the_ending": 1, "outer_planes_before_relaxing": "Ta, C at 1.2 Å, Ta at 2.5 Å", "on_the_relaxed_bare_face": "each element's outermost atom lies at a depth of 0.0 Å for Ta, 1.1 Å for C and 4.5 Å for Ga", "note": "The lattice lengths are the unstrained crystal's, and the bare levels the strained film's.", "bare_work_function_eV": 5.01}, "fit": "6 cells of Ta₂GaC(0001) on 2 of CoF₂(101), with [1-100] along [10-1], in 52.0 Å² and 132 atoms; the film is strained by +4.7% and −0.3% in the plane and −2.2% along its normal", "values": {"electron_barrier_eV": 3.06, "hole_barrier_eV": 1.9, "work_of_separation_J_per_m2": 2.32, "shortest_distance_across_A": 2.13, "interface_dipole_eV": -0.66}, "standard_errors": {}, "definitions": {"electron_barrier_eV": "The substrate's conduction edge less the Fermi level.", "hole_barrier_eV": "The Fermi level less the substrate's valence edge.", "work_of_separation_J_per_m2": "The energy to part the interface into two relaxed slabs, with the film still strained.", "shortest_distance_across_A": "The shortest distance between an atom of the substrate and one of the film.", "interface_dipole_eV": "How far joining raises the film's levels against the substrate's, from where a common vacuum level puts them."}, "search": ["the learned potential PET-MAD, with D3's dispersion, relaxed 32 placings of 2 pairs of endings, and has a work of separation of 2.36 J/m² for this one", "CoF₂ ends, before relaxing and in one cell of its face, in F₂, Co₂ at 0.8 Å, F₂ at 1.6 Å, F₂ at 2.6 Å", "Ta₂GaC ends, before relaxing and in one cell of its face, in Ta, C at 1.2 Å, Ta at 2.5 Å", "the potential has no spin, and was given Zn in place of Co"], "other_endings": ["in the same DFT with Ta₂GaC ending in Ga, Ta at 2.1 Å, which ranks 1.16 J/m² behind: electron barrier 2.01 eV, hole barrier 2.96 eV, dipole −0.06 eV and work of separation 1.20 J/m², with a bare work function of 4.55 eV for Ta₂GaC and Ga–F nearest across (its joined cell's furthest atom, of F, moved 1.37 Å; less sure, for a rearranged joined cell and the start of a reaction or of mixing)"], "bonding": "shortest distance across 2.13 Å (Ta–F, the film's atom first); contacts within 1.17 times their covalent radii and 0.7 Å of both atoms' shortest: Ta–F 15.4 per nm² at 2.13–2.29 Å, Ta–Co 15.4 per nm² at 2.66–2.91 Å", "magnetism": ["bulk CoF₂ is antiferromagnetic, with 2.7 µB on Co, which came lowest from 7 collinear starts in VASP's r²SCAN before it was relaxed; longer and non-collinear orders weren't tried, and the real crystal's may differ", "in our DFT code's spheres, which differ from VASP's, its magnetic atoms nearest the interface have 2.0 to 2.4 µB on Co, against 2.5 µB on Co at the bare face; inside the slab they have 2.6 µB on Co", "CoF₂'s cells are counted as magnetic ones, and its slab's moments needn't cancel", "with spins started as in the bulk, the joined cell has 0.0 µB, and its parts 0.0"], "moments_of_the_structures_atoms_bohr_magnetons": [-0.0, 0.0, 2.52, -2.52, -0.02, 0.02, -0.03, 0.03, 2.58, -2.58, -0.02, 0.02, -0.02, 0.02, 2.58, -2.58, -0.02, 0.02, -0.02, 0.02, 2.58, -2.58, -0.02, 0.02, -0.02, 0.02, 2.58, -2.58, -0.02, 0.02, -0.02, 0.03, 2.59, -2.59, 0.01, -0.01, 0.01, 0.03, 2.41, -2.0, 0.0, -0.0, -0.0, 0.0, 2.52, -2.52, -0.02, 0.02, -0.03, 0.03, 2.58, -2.58, -0.02, 0.02, -0.02, 0.02, 2.58, -2.58, -0.02, 0.02, -0.02, 0.02, 2.58, -2.58, -0.02, 0.02, -0.02, 0.02, 2.58, -2.58, -0.03, 0.03, -0.03, 0.02, 2.58, -2.58, -0.03, 0.03, -0.03, -0.01, 2.0, -2.41, 0.03, -0.03, -0.07, -0.04, -0.0, -0.0, -0.0, -0.01, -0.0, -0.04, -0.08, 0.02, -0.0, -0.0, 0.0, -0.01, 0.01, 0.02, -0.14, -0.02, -0.0, 0.0, -0.0, -0.0, -0.0, -0.02, 0.14, 0.02, 0.0, -0.0, 0.0, 0.0, 0.0, 0.0, 0.08, 0.04, 0.0, 0.0, 0.0, 0.01, -0.01, 0.04, 0.06, -0.02, 0.0, 0.0, -0.0, 0.01, 0.0, -0.0], "structure": {"cell_A": [[0.0, 5.618, 0.0], [-9.263, 0.0, 0.0], [0.0, 0.0, 43.2]], "symbols": "F F Co Co F F F F Co Co F F F F Co Co F F F F Co Co F F F F Co Co F F F F Co Co F F F F Co Co F F F F Co Co F F F F Co Co F F F F Co Co F F F F Co Co F F F F Co Co F F F F Co Co F F F F Co Co F F Ga Ta C Ta Ga Ta C Ta Ga Ta C Ta Ga Ta C Ta Ga Ta C Ta Ga Ta C Ta Ga Ta C Ta Ga Ta C Ta Ga Ta C Ta Ga Ta C Ta Ga Ta C Ta Ga Ta C Ta", "substrate_atoms": 84, "positions_from_the_learned_potential_A": [[-3.23, 3.86, 6.55], [-3.72, 1.05, 6.56], [-9.12, 5.1, 7.35], [-2.46, 2.29, 7.35], [-1.41, 0.61, 8.04], [-0.91, 3.42, 8.04], [-3.22, 2.14, 9.2], [-3.73, 4.95, 9.2], [-0.03, 3.3, 9.91], [-2.28, 0.49, 9.91], [-1.41, 4.48, 10.71], [-0.9, 1.67, 10.71], [-3.23, 0.42, 11.75], [-3.72, 3.23, 11.75], [0.0, 1.58, 12.54], [-2.32, 4.39, 12.54], [-1.41, 2.74, 13.34], [-0.91, 5.55, 13.34], [-3.23, 4.24, 14.37], [-3.72, 1.43, 14.37], [0.0, 5.4, 15.16], [-2.32, 2.59, 15.16], [-1.41, 0.94, 15.96], [-0.91, 3.75, 15.96], [-3.23, 2.44, 16.99], [-3.72, 5.25, 16.99], [0.0, 3.6, 17.78], [-2.32, 0.79, 17.78], [-1.41, 4.76, 18.58], [-0.91, 1.95, 18.58], [-3.14, 0.69, 19.66], [-3.73, 3.51, 19.65], [-0.11, 1.85, 20.42], [-2.21, 4.66, 20.42], [-1.51, 3.04, 21.43], [-0.8, 0.22, 21.44], [-3.12, 4.81, 22.23], [-3.77, 1.82, 22.1], [-4.57, 0.28, 23.08], [-2.8, 3.08, 23.15], [-1.92, 0.25, 24.37], [-0.39, 3.06, 24.37], [-7.86, 3.86, 6.55], [-8.35, 1.05, 6.56], [-4.49, 5.1, 7.35], [-7.09, 2.29, 7.35], [-6.04, 0.61, 8.04], [-5.54, 3.42, 8.04], [-7.85, 2.14, 9.2], [-8.36, 4.95, 9.2], [-4.66, 3.3, 9.91], [-6.91, 0.49, 9.91], [-6.04, 4.48, 10.71], [-5.53, 1.67, 10.71], [-7.86, 0.42, 11.75], [-8.35, 3.23, 11.75], [-4.63, 1.58, 12.54], [-6.95, 4.39, 12.54], [-6.04, 2.74, 13.34], [-5.54, 5.55, 13.34], [-7.86, 4.24, 14.37], [-8.35, 1.43, 14.37], [-4.63, 5.4, 15.16], [-6.95, 2.59, 15.16], [-6.04, 0.94, 15.96], [-5.54, 3.75, 15.96], [-7.86, 2.44, 16.99], [-8.35, 5.25, 16.99], [-4.63, 3.6, 17.78], [-6.95, 0.79, 17.78], [-6.04, 4.76, 18.58], [-5.54, 1.95, 18.58], [-7.85, 0.7, 19.65], [-8.43, 3.5, 19.66], [-4.68, 1.81, 20.32], [-6.9, 4.62, 20.32], [-6.13, 2.94, 21.22], [-5.44, 0.13, 21.21], [-7.79, 4.63, 22.1], [-8.45, 2.0, 22.23], [-8.78, 0.27, 23.14], [-7.02, 3.09, 23.09], [-6.47, 1.08, 23.36], [-5.11, 3.88, 23.37], [-6.57, 3.11, 36.65], [-8.11, 4.06, 34.55], [-6.57, 5.01, 33.35], [-6.57, 3.14, 32.13], [-8.11, 4.14, 30.02], [-6.56, 3.15, 27.89], [-6.53, 5.03, 26.68], [-8.09, 4.09, 25.55], [-0.39, 3.11, 36.65], [-1.94, 4.06, 34.55], [-0.39, 5.01, 33.35], [-0.39, 3.14, 32.13], [-1.94, 4.14, 30.02], [-0.38, 3.15, 27.91], [-0.4, 4.97, 26.75], [-1.99, 3.98, 25.6], [-8.11, 0.3, 36.65], [-0.39, 1.25, 34.55], [-8.11, 2.2, 33.35], [-8.11, 0.33, 32.13], [-0.39, 1.33, 30.02], [-8.09, 0.33, 27.9], [-8.07, 2.2, 26.7], [-0.33, 1.17, 25.6], [-3.48, 3.11, 36.65], [-5.02, 4.06, 34.55], [-3.48, 5.01, 33.35], [-3.48, 3.14, 32.13], [-5.02, 4.14, 30.02], [-3.5, 3.15, 27.9], [-3.51, 5.01, 26.7], [-5.03, 4.06, 25.43], [-1.93, 0.3, 36.65], [-3.48, 1.25, 34.55], [-1.94, 2.2, 33.35], [-1.94, 0.33, 32.13], [-3.48, 1.33, 30.02], [-1.94, 0.34, 27.91], [-1.92, 2.16, 26.75], [-3.49, 1.28, 25.55], [-5.02, 0.3, 36.65], [-6.57, 1.25, 34.55], [-5.02, 2.2, 33.35], [-5.03, 0.33, 32.13], [-6.57, 1.33, 30.02], [-5.03, 0.34, 27.88], [-5.05, 2.22, 26.68], [-6.55, 1.25, 25.43]], "relaxed_positions_A": [[-3.23, 3.86, 6.55], [-3.72, 1.05, 6.56], [-9.12, 5.1, 7.35], [-2.46, 2.29, 7.35], [-1.41, 0.61, 8.04], [-0.91, 3.42, 8.04], [-3.22, 2.14, 9.2], [-3.73, 4.95, 9.2], [-0.03, 3.3, 9.91], [-2.28, 0.49, 9.91], [-1.41, 4.48, 10.71], [-0.9, 1.67, 10.71], [-3.23, 0.42, 11.75], [-3.72, 3.23, 11.75], [0.0, 1.58, 12.54], [-2.32, 4.39, 12.54], [-1.41, 2.74, 13.34], [-0.91, 5.55, 13.34], [-3.23, 4.24, 14.37], [-3.72, 1.43, 14.37], [0.0, 5.4, 15.16], [-2.32, 2.59, 15.16], [-1.41, 0.94, 15.96], [-0.91, 3.75, 15.96], [-3.23, 2.44, 16.99], [-3.72, 5.25, 16.99], [0.0, 3.6, 17.78], [-2.32, 0.79, 17.78], [-1.41, 4.76, 18.58], [-0.91, 1.95, 18.58], [-3.23, 0.64, 19.61], [-3.75, 3.5, 19.65], [-0.09, 1.82, 20.45], [-2.23, 4.63, 20.45], [-1.39, 3.04, 21.2], [-0.93, 0.23, 21.21], [-3.1, 4.64, 22.35], [-3.67, 1.78, 22.12], [-4.46, 0.2, 23.07], [-3.38, 3.05, 23.55], [-1.84, 0.3, 24.35], [-0.48, 3.1, 24.35], [-7.86, 3.86, 6.55], [-8.35, 1.05, 6.56], [-4.49, 5.1, 7.35], [-7.09, 2.29, 7.35], [-6.04, 0.61, 8.04], [-5.54, 3.42, 8.04], [-7.85, 2.14, 9.2], [-8.36, 4.95, 9.2], [-4.66, 3.3, 9.91], [-6.91, 0.49, 9.91], [-6.04, 4.48, 10.71], [-5.53, 1.67, 10.71], [-7.86, 0.42, 11.75], [-8.35, 3.23, 11.75], [-4.63, 1.58, 12.54], [-6.95, 4.39, 12.54], [-6.04, 2.74, 13.34], [-5.54, 5.55, 13.34], [-7.86, 4.24, 14.37], [-8.35, 1.43, 14.37], [-4.63, 5.4, 15.16], [-6.95, 2.59, 15.16], [-6.04, 0.94, 15.96], [-5.54, 3.75, 15.96], [-7.86, 2.44, 16.99], [-8.35, 5.25, 16.99], [-4.63, 3.6, 17.78], [-6.95, 0.79, 17.78], [-6.04, 4.76, 18.58], [-5.54, 1.95, 18.58], [-7.83, 0.69, 19.65], [-8.35, 3.45, 19.61], [-4.65, 1.82, 20.36], [-6.93, 4.62, 20.36], [-6.13, 2.93, 21.2], [-5.45, 0.12, 21.2], [-7.91, 4.59, 22.13], [-8.48, 1.83, 22.35], [-8.21, 0.24, 23.55], [-7.11, 3.01, 23.07], [-6.25, 1.16, 23.39], [-5.33, 3.97, 23.39], [-6.56, 3.1, 36.68], [-8.11, 4.05, 34.59], [-6.56, 5.0, 33.38], [-6.56, 3.13, 32.16], [-8.11, 4.13, 30.05], [-6.56, 3.14, 27.9], [-6.55, 5.04, 26.71], [-8.09, 4.1, 25.59], [-0.39, 3.1, 36.68], [-1.93, 4.05, 34.59], [-0.39, 5.0, 33.38], [-0.39, 3.13, 32.16], [-1.93, 4.13, 30.05], [-0.39, 3.16, 27.92], [-0.39, 4.99, 26.74], [-2.0, 4.01, 25.61], [-8.11, 0.29, 36.68], [-0.39, 1.25, 34.59], [-8.11, 2.19, 33.38], [-8.11, 0.33, 32.16], [-0.39, 1.32, 30.05], [-8.1, 0.34, 27.93], [-8.07, 2.19, 26.74], [-0.32, 1.2, 25.61], [-3.47, 3.1, 36.68], [-5.02, 4.05, 34.59], [-3.48, 5.0, 33.38], [-3.48, 3.13, 32.16], [-5.02, 4.13, 30.05], [-3.49, 3.15, 27.93], [-3.51, 5.0, 26.74], [-5.0, 4.07, 25.49], [-1.93, 0.29, 36.68], [-3.48, 1.25, 34.59], [-1.93, 2.19, 33.38], [-1.93, 0.33, 32.16], [-3.48, 1.32, 30.05], [-1.93, 0.35, 27.92], [-1.93, 2.18, 26.74], [-3.5, 1.29, 25.59], [-5.02, 0.29, 36.68], [-6.56, 1.25, 34.59], [-5.02, 2.19, 33.38], [-5.02, 0.33, 32.16], [-6.56, 1.32, 30.05], [-5.03, 0.33, 27.9], [-5.03, 2.23, 26.71], [-6.58, 1.27, 25.49]], "largest_force_eV_per_A": 0.074}, "notes_on_the_results": {"warnings": ["CoF₂'s d shells can be filled in several ways of nearly equal energy, and no lower one was sought, in the bulk or in a slab. Its gap and the work are less sure for that.", "The joined cell has rearranged, moving an atom of Co in CoF₂ by 1.2 Å, and another search could end elsewhere.", "The crystals have begun to react or mix, and the values include that. These atoms have lost at least half of their shortest bonds to their own crystal, and are bonded to the other: 2 F of CoF₂ (from Co to Ta)."]}, "run_times": ["structure search with the learned potential PET-MAD and D3 (132 atoms): 362 s on 16 vCPUs (AMD EPYC).", "r²SCAN+rVV10 potentials and edges of a bulk crystal in our DFT code (6 atoms): 6 s on 16 vCPUs (AMD EPYC).", "HSE06 band edges of a bulk crystal in our DFT code (6 atoms): 8 s on 16 vCPUs (AMD EPYC).", "r²SCAN+rVV10 relaxation of a slab in our DFT code, 5 runs (48 to 132 atoms): 28 to 3,705 s each on 16 vCPUs (AMD EPYC, Intel Xeon).", "r²SCAN+rVV10 single point of a slab in our DFT code, 2 runs (132 atoms): 582 to 1,320 s each on 60 vCPUs (AMD EPYC, Intel Xeon).", "r²SCAN+rVV10 single point of a slab in our DFT code, 3 runs (48 to 84 atoms): 31 to 307 s each on 16 vCPUs (AMD EPYC)."]}